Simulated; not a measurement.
{"formula": "La5Gd3O12", "space_group": "P1", "property": "surface energy and band edges", "of": {"face": "(-3 1 1)", "terminations": ["2 O, with O at 0.10 Å beneath it as cut", "3 O, with 6 O at 0.34 Å beneath it as cut"]}, "method": {"name": "r²SCAN on a slab", "program": "dft"}, "notes": ["The cut breaks 6.5 La–O (2.38 to 2.48 Å) and 4.6 Gd–O (2.28 to 2.46 Å) bonds per nm², for the two new faces together.", "The slab's two sides differ, so its energy and stress are their means, and any pair of numbers is in the order of the terminations.", "The slab is bare and stoichiometric. A learned potential (PET-OMat, with Tb for Gd) chose its cut.", "The remaining notes are on the crystal's structure and ground state.", "The gap in r²SCAN is typically 20 to 30% too narrow, by our tests.", "r²SCAN can choose the wrong magnetic order, or give one to a crystal that really has none."], "caution": "Some of these results are doubtful; see the notes after them.", "structure": {"cell": {"a": 9.636, "b": 9.663, "c": 9.665, "alpha": 109.42, "beta": 109.34, "gamma": 109.43}, "sites": [["La", "1a", 0, 0, 0], ["La", "1a", 0.0011, 0.5035, 0.5103], ["La", "1a", 0.2249, 0.7523, 0.9771], ["La", "1a", 0.2512, 0.47, 0.2298], ["La", "1a", 0.4983, 0.4943, 0.0012], ["La", "1a", 0.5083, 0.0131, 0.5176], ["La", "1a", 0.7235, 0.7509, 0.4815], ["La", "1a", 0.7535, 0.0331, 0.2878], ["La", "1a", 0.7743, 0.25, 0.0316], ["La", "1a", 0.9771, 0.7293, 0.2574], ["Gd", "1a", 0.0337, 0.2824, 0.7562], ["Gd", "1a", 0.253, 0.9751, 0.7284], ["Gd", "1a", 0.2839, 0.2553, 0.5397], ["Gd", "1a", 0.4691, 0.221, 0.2594], ["Gd", "1a", 0.5277, 0.7785, 0.7553], ["Gd", "1a", 0.7481, 0.531, 0.7828], ["O", "1a", 0.0074, 0.7678, 0.036], ["O", "1a", 0.0354, 0.5123, 0.275], ["O", "1a", 0.038, 0.2647, 0.5016], ["O", "1a", 0.2299, 0.2359, 0.2793], ["O", "1a", 0.2362, 0.9858, 0.4755], ["O", "1a", 0.2543, 0.0233, 0.9809], ["O", "1a", 0.2531, 0.2258, 0.7697], ["O", "1a", 0.2676, 0.5336, 0.0121], ["O", "1a", 0.2748, 0.7352, 0.7477], ["O", "1a", 0.4633, 0.7354, 0.4875], ["O", "1a", 0.4729, 0.9697, 0.2443], ["O", "1a", 0.4844, 0.5283, 0.7579], ["O", "1a", 0.5117, 0.4659, 0.2493], ["O", "1a", 0.5194, 0.0343, 0.7762], ["O", "1a", 0.5408, 0.2814, 0.5357], ["O", "1a", 0.7252, 0.2722, 0.267], ["O", "1a", 0.7308, 0.4627, 0.9826], ["O", "1a", 0.7402, 0.767, 0.2363], ["O", "1a", 0.75, 0.9827, 0.0246], ["O", "1a", 0.7629, 0.7518, 0.7376], ["O", "1a", 0.78, 0.0372, 0.5543], ["O", "1a", 0.9544, 0.4812, 0.7371], ["O", "1a", 0.9855, 0.7556, 0.5299], ["O", "1a", 0.9888, 0.2316, 0.9602]], "relaxed_in": "r²SCAN", "starting_structure": "a guess, made by putting other elements into another crystal's structure, and relaxing or resizing it with learned potentials", "slab": {"atoms": 240, "thickness_A": 19.3, "surface_cell": {"a": 15.78, "b": 15.81, "gamma": 60.1}}}, "values": {"mean_surface_energy_J_per_m2": null, "ionisation_energy_eV": null, "electron_affinity_eV": null}, "ground_state": {"method": "r²SCAN", "program": "dft", "energy_above_hull_meV_per_atom": 14, "magnetic_order": "ferrimagnetic", "kind_of_order_is_decided_in_this_method": false}, "notes_on_the_results": {"notes": ["As cut, the slab has an electric field inside, from a polar cut or from charge that passes between its sides, and it wasn't relaxed. Another termination of this face needn't have one. Such a field tilts a slab's levels, and makes its energy depend on its thickness. So its figures are unreliable, and none is given as a value.", "The remaining notes are on the crystal's structure and ground state.", "The magnetic order is undecided, since the lowest states are too close to rank with confidence.", "The gap depends on the order: in r²SCAN and on the same k-points, another state, with opposed spins and no net moment, has a gap that is 0.06 eV wider."], "on_the_method": {"known_error": "None applies, since it gives no value."}}, "run_times": {"this_property": ["The learned potential PET-OMat, first guess at the structure, which DFT may not use (40 atoms): 11 s on 4 vCPUs (AMD EPYC).", "The learned potential PET-OMat, screening and relaxations of candidate slabs, 5 runs: from 65 s (at most 96 atoms, 1 face) to 6.7 min (at most 200 atoms, 7 faces) on 16 vCPUs, summing to 15 min.", "r²SCAN single point, 29 runs (spin-polarised): from 64 s (40 atoms, 36 k-points) to 13 min (240 atoms, 4 k-points, cell with vacuum) on 16 vCPUs, summing to 1.8 h.", "r²SCAN relaxation in a fixed cell, 12 runs (4 k-points, spin-polarised, cell with vacuum): from 1.7 min (80 atoms, 5 steps) to 5.4 min (120 atoms, 6 steps) on 16 vCPUs, summing to 40 min.", "r²SCAN single point with band energies, 8 runs (spin-polarised): from 23 s (40 atoms, 8 k-points, bands at 1 k-point) to 12 min (120 atoms, 9 k-points, bands at 14 k-points, cell with vacuum) on 16 vCPUs (AMD EPYC), summing to 67 min.", "HSE06 single point with band energies (40 atoms, 8 k-points, bands at 3 k-points, spin-polarised): 97 s on 32 vCPUs (AMD EPYC).", "HSE06 single point, 6 runs (80 atoms, 4 k-points, spin-polarised, cell with vacuum): 6.3 to 9.6 min each on 16 vCPUs, summing to 48 min.", "Together these used 75 vCPU-hours.", "These runs were for 7 cuts of its faces together."]}}